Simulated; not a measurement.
{"material": "Fddd InOF(100) on F-43m GaP(110)", "family": "junctions of semiconductors and insulators", "design": {"substrate": "GaP", "film": "InOF", "fit": 1}, "method": "One abrupt interface between two stoichiometric slabs in vacuum, at 0 K, with the film strained to the substrate. Indices are on the axes of each space group's standard setting. Each crystal was relaxed beforehand in r²SCAN+rVV10 in VASP. The learned potential PET-MAD ranked its faces and endings, and with D3 chose the arrangement, and but for magnetic metals and some other magnets set the film's thinning and inner displacements and each slab's far face, which DFT holds as they are. r²SCAN+rVV10 in our DFT code (PAW, 480 eV, dipole correction) relaxed up to 6 Å on each side of the interface, and the same atoms of each slab alone, for up to three pairs of endings. The values are those of the pair with the highest work of separation less the cost of its two cuts, which is the potential's less what the bare slabs gain in DFT. Band edges are those of the unstrained bulk crystals in HSE06, plus any spin–orbit shift from r²SCAN in VASP, lined up by the atoms' potentials in each slab's middle, and followed to the interface along any field there.", "check_against_measurements": {"summary": "The valence offsets were compared with published measurements on 103 pairs, whatever face was measured, and the conduction offsets on 40, many of them derived from measured gaps. They were 0.91 and 0.93 eV off (root mean square). Half of the valence offsets were within 0.38 eV, but 19 missed by over 1 eV, and the worst by 3.9 eV. Sorted afterwards, those with a face that is said to be made neutral by a partly filled plane, or with a warning of a field, did no better than predicting no change, and those with a gap of over 6 eV were about 1.2 eV off. The work and the dipole are unchecked. About a fifth of the library was added after this comparison: most of its magnets, ordered alloys and semimetals, every crystal of over 24 atoms, and those with Pr, Nd or a noble gas.", "properties": {"valence offset": {"bar": "missed, with a mean error in a change of 0.92 eV, against a bar of 0.35 and 1.76 for predicting no change", "least_change_taken_as_resolved": "0.95 eV"}, "conduction offset": {"bar": "missed, with a mean error in a change of 0.70 eV, against a bar of 0.35 and 1.42 for predicting no change", "least_change_taken_as_resolved": "0.95 eV"}}}, "known_limit": "Our DFT code often warns that a k-mesh, which is shifted off Γ, lacks the crystal's symmetry. For 107 bulk crystals with that warning, the HSE06 gaps were within 0.1 eV of VASP's. Its effect on the slabs is untested.", "warnings": ["Nothing tests how far the two crystals would react in time, or whether this interface could be grown. Other faces, endings or oxygen contents can give very different values."], "caution": "Some of these results are doubtful; see the notes after them.", "substrate": {"formula": "GaP", "space_group": "F-43m", "lattice_lengths_A": [5.434, 5.434, 5.434], "face": "(110)", "cells_in_the_ending": 1, "outer_planes_before_relaxing": "GaP, GaP at 1.9 Å", "on_the_relaxed_bare_face": "each element's outermost atom lies at a depth of 0.0 Å for P and 0.6 Å for Ga", "hse06_gap_eV": 2.21, "r2scan_rvv10_gap_without_spin_orbit_coupling_eV": 1.79, "spin_orbit_coupling_included": true, "bare_ionisation_energy_eV": 5.75, "bare_electron_affinity_eV": 3.54}, "film": {"formula": "InOF", "space_group": "Fddd", "lattice_lengths_A": [7.045, 8.39, 10.218], "face": "(100)", "cells_in_the_ending": 1, "outer_planes_before_relaxing": "F, In₂O₂ at 0.9 Å, F₂ at 1.8 Å, In₂O₂ at 2.6 Å (the cut goes through a plane of F₂, and leaves it partly filled, with F)", "on_the_relaxed_bare_face": "each element's outermost atom lies at a depth of 0.0 Å for F, 1.4 Å for O and 1.5 Å for In", "note": "The lattice lengths are the unstrained crystal's, and the bare levels the strained film's.", "hse06_gap_eV": 3.14, "r2scan_rvv10_gap_without_spin_orbit_coupling_eV": 2.12, "spin_orbit_coupling_included": true, "bare_ionisation_energy_eV": 9.39, "bare_electron_affinity_eV": 6.25}, "fit": "2 cells of InOF(100) on 4 of GaP(110), with [011] along [1-1-2], in 83.5 Å² and 212 atoms; the film is strained by +1.2% and −3.7% in the plane and +1.4% along its normal", "values": {"valence_offset_eV": -3.02, "conduction_offset_eV": -2.09, "work_of_separation_J_per_m2": 1.2, "shortest_distance_across_A": 1.59, "interface_dipole_eV": 0.62, "alignment": "staggered (type II), with the lower conduction edge in InOF and the higher valence edge in GaP"}, "standard_errors": {"valence_offset_eV": 0.2, "conduction_offset_eV": 0.2, "interface_dipole_eV": 0.2}, "definitions": {"valence_offset_eV": "The film's valence edge less the substrate's.", "conduction_offset_eV": "The film's conduction edge less the substrate's.", "work_of_separation_J_per_m2": "The energy to part the interface into two relaxed slabs, with the film still strained.", "shortest_distance_across_A": "The shortest distance between an atom of the substrate and one of the film.", "interface_dipole_eV": "How far joining raises the film's levels against the substrate's, from where a common vacuum level puts them.", "standard_errors": "Rough allowances for tied endings, a field in a slab, charge in r²SCAN's bands or a semimetal's gap on the k-mesh. They aren't statistical, and leave out the method's own error."}, "search": ["the learned potential PET-MAD, with D3's dispersion, relaxed 32 placings, and has a work of separation of 1.26 J/m² for this one", "GaP ends, before relaxing and in one cell of its face, in GaP, GaP at 1.9 Å", "InOF ends, before relaxing and in one cell of its face, in F, In₂O₂ at 0.9 Å, F₂ at 1.8 Å, In₂O₂ at 2.6 Å (the cut goes through a plane of F₂, and leaves it partly filled, with F)"], "other_endings": [], "bonding": "shortest distance across 1.59 Å (O–P, the film's atom first); contacts within 1.17 times their covalent radii and 0.7 Å of both atoms' shortest: O–P 1.2 per nm² at 1.59 Å, F–Ga 2.4 per nm² at 1.90–1.94 Å, O–Ga 1.2 per nm² at 1.94 Å, In–P 2.4 per nm² at 2.54–2.56 Å, In–Ga 1.2 per nm² at 2.58 Å", "structure": {"cell_A": [[3.843, 5.434, 0.0], [-11.528, 5.434, 0.0], [0.0, 0.0, 53.76]], "symbols": "Ga P Ga P Ga P Ga P Ga P Ga P Ga P Ga P Ga P Ga P Ga P Ga P Ga P Ga P Ga P Ga P Ga P Ga P Ga P Ga P Ga P Ga P Ga P Ga P Ga P Ga P Ga P Ga P Ga P Ga P Ga P Ga P Ga P Ga P Ga P Ga P Ga P Ga P Ga P Ga P F In In O O F F In In O O F F In In O O F F In In O O F F In In O O F F In In O O F F In In O O F F In In O O F F In In O O F F In In O O F F In In O O F F In In O O F F In In O O F F In In O O F F In In O O F F In In O O F F In In O O F F In In O O F F In In O O F F In In O O F F In In O O F F In In O O F", "substrate_atoms": 80, "positions_from_the_learned_potential_A": [[-5.77, 7.77, 7.91], [-7.69, 6.64, 7.31], [-7.69, 5.44, 9.36], [-5.77, 9.51, 9.45], [-5.76, 8.14, 11.38], [-7.69, 6.77, 11.34], [-7.69, 5.43, 13.27], [-5.76, 9.51, 13.27], [-5.76, 8.15, 15.2], [-7.69, 6.79, 15.2], [-7.69, 5.43, 17.12], [-5.76, 9.51, 17.12], [-5.76, 8.15, 19.04], [-7.69, 6.79, 19.04], [-7.69, 5.46, 20.97], [-5.76, 9.52, 21.0], [-5.74, 8.18, 22.97], [-7.64, 6.82, 22.9], [-7.55, 5.27, 24.65], [-5.76, 9.61, 24.88], [-1.93, 7.77, 7.91], [-3.85, 6.64, 7.31], [-3.84, 5.44, 9.36], [-5.77, 4.08, 9.45], [-1.92, 8.14, 11.38], [-3.84, 6.77, 11.34], [-3.84, 5.43, 13.27], [-5.76, 4.08, 13.27], [-5.76, 2.72, 15.2], [-3.84, 6.79, 15.2], [-3.84, 5.43, 17.12], [-5.76, 4.08, 17.12], [-5.76, 2.72, 19.04], [-3.84, 6.79, 19.04], [-3.84, 5.42, 20.95], [-5.78, 4.1, 20.9], [-1.91, 8.04, 22.69], [-3.86, 6.76, 22.86], [-3.75, 5.34, 24.72], [-5.66, 3.87, 24.6], [-9.61, 7.77, 7.91], [-0.01, 1.2, 7.31], [-0.0, 0.0, 9.36], [1.92, 4.08, 9.45], [-9.61, 8.14, 11.38], [-0.0, 1.34, 11.34], [0.0, 0.0, 13.27], [1.92, 4.08, 13.27], [1.92, 2.72, 15.2], [0.0, 1.36, 15.2], [0.0, 0.0, 17.12], [1.92, 4.08, 17.12], [1.92, 2.72, 19.04], [-0.0, 1.36, 19.04], [3.82, 5.43, 21.0], [1.93, 4.01, 20.98], [-9.64, 8.06, 22.92], [-0.08, 1.34, 22.94], [3.69, 5.4, 24.88], [1.8, 3.99, 24.79], [-1.93, 2.34, 7.91], [-0.01, 6.64, 7.31], [-0.0, 5.44, 9.36], [-1.92, 4.08, 9.45], [-1.92, 2.7, 11.38], [-0.0, 6.77, 11.34], [0.0, 5.43, 13.27], [-1.92, 4.08, 13.27], [-1.92, 2.72, 15.2], [-0.0, 6.79, 15.2], [0.0, 5.43, 17.12], [-1.92, 4.08, 17.12], [-1.92, 2.72, 19.04], [-0.0, 6.79, 19.04], [0.03, 5.4, 20.91], [-1.91, 4.08, 20.95], [-1.91, 2.82, 22.96], [0.05, 6.83, 22.72], [-0.05, 5.36, 24.49], [-1.86, 4.02, 24.97], [-4.98, 5.24, 46.45], [-5.05, 6.43, 44.91], [-6.06, 9.35, 44.42], [-6.9, 7.55, 44.9], [-4.25, 8.38, 44.78], [-5.33, 2.86, 44.35], [-3.52, 5.5, 43.76], [-7.79, 6.9, 43.11], [-6.95, 3.61, 43.15], [-6.06, 5.61, 43.15], [-8.71, 4.96, 43.03], [-6.95, 8.87, 42.37], [-4.1, 7.47, 42.07], [-9.82, 5.07, 41.22], [-4.84, 5.6, 41.39], [-5.79, 3.58, 41.34], [-8.89, 7.04, 41.29], [-6.37, 6.75, 40.5], [-8.29, 4.02, 40.33], [-2.94, 8.28, 39.5], [-7.95, 7.72, 39.51], [-7.01, 9.71, 39.54], [-3.89, 6.28, 39.54], [-5.93, 4.6, 38.63], [-8.81, 5.96, 38.64], [-5.07, 6.36, 37.76], [-5.82, 9.64, 37.76], [-6.77, 7.64, 37.73], [-4.12, 8.35, 37.73], [-1.6, 8.0, 36.85], [-3.53, 5.28, 36.84], [-7.75, 6.92, 35.93], [-6.99, 3.64, 35.93], [-6.04, 5.64, 35.97], [-8.69, 4.92, 35.96], [-6.89, 8.68, 35.06], [-4.01, 7.32, 35.06], [-9.87, 5.0, 34.19], [-4.86, 5.56, 34.19], [-5.81, 3.57, 34.16], [-8.93, 7.0, 34.16], [-6.41, 6.64, 33.28], [-4.49, 9.35, 33.27], [-2.94, 8.28, 32.36], [-7.95, 7.72, 32.36], [-7.01, 9.71, 32.39], [-3.89, 6.28, 32.39], [-5.88, 4.52, 31.19], [-8.84, 6.01, 31.48], [-5.02, 6.45, 30.63], [-5.82, 9.67, 30.67], [-6.74, 7.67, 30.59], [-4.09, 8.41, 30.64], [-1.54, 7.86, 29.45], [-3.26, 5.76, 29.77], [-7.72, 7.02, 28.76], [-6.78, 3.92, 29.13], [-5.9, 5.82, 28.75], [-8.55, 5.0, 28.97], [-6.55, 8.52, 27.85], [-3.69, 7.9, 27.82], [-9.83, 5.04, 27.3], [-4.62, 6.07, 27.04], [-5.75, 2.85, 25.8], [-9.11, 7.0, 27.25], [-6.95, 5.92, 26.31], [0.79, 2.52, 46.45], [0.71, 3.72, 44.91], [-0.3, 6.63, 44.42], [-1.13, 4.83, 44.9], [1.51, 5.66, 44.78], [-11.09, 5.57, 44.35], [-9.29, 8.22, 43.76], [-2.02, 4.18, 43.11], [-1.19, 0.9, 43.15], [-0.3, 2.89, 43.15], [-2.95, 2.25, 43.03], [-1.19, 6.15, 42.37], [1.67, 4.75, 42.07], [-4.06, 2.36, 41.22], [0.92, 2.88, 41.39], [-0.03, 0.86, 41.34], [-3.13, 4.33, 41.29], [-0.6, 4.03, 40.5], [-2.52, 1.3, 40.33], [2.82, 5.56, 39.5], [-2.19, 5.0, 39.51], [-1.24, 7.0, 39.54], [1.87, 3.57, 39.54], [-0.17, 1.89, 38.63], [-3.04, 3.24, 38.64], [0.69, 3.64, 37.76], [-0.06, 6.92, 37.76], [-1.01, 4.93, 37.73], [1.64, 5.64, 37.73], [-7.37, 10.71, 36.85], [-9.29, 8.0, 36.84], [-1.98, 4.2, 35.93], [-1.23, 0.93, 35.93], [-0.28, 2.92, 35.97], [-2.93, 2.21, 35.96], [-1.13, 5.96, 35.06], [1.76, 4.6, 35.06], [-4.11, 2.28, 34.19], [0.9, 2.84, 34.19], [-0.05, 0.85, 34.16], [-3.16, 4.28, 34.16], [-0.64, 3.92, 33.28], [1.27, 6.64, 33.27], [2.82, 5.56, 32.36], [-2.19, 5.0, 32.36], [-1.24, 7.0, 32.39], [1.87, 3.57, 32.39], [-0.1, 1.79, 31.31], [-3.09, 3.34, 31.24], [0.71, 3.61, 30.58], [0.0, 6.83, 30.67], [-0.98, 4.86, 30.56], [1.73, 5.59, 30.55], [-7.25, 10.63, 29.29], [-9.14, 8.22, 29.75], [-2.19, 4.11, 28.89], [-1.23, 0.87, 28.65], [-0.36, 2.87, 28.64], [-2.96, 2.0, 28.8], [-1.42, 5.76, 27.67], [1.59, 4.64, 27.9], [-4.44, 2.22, 27.31], [0.87, 2.86, 26.91], [-0.1, 0.75, 26.64], [-3.91, 4.17, 27.7], [0.49, 6.55, 25.88]], "relaxed_positions_A": [[-5.77, 7.77, 7.91], [-7.69, 6.64, 7.31], [-7.69, 5.44, 9.36], [-5.77, 9.51, 9.45], [-5.76, 8.14, 11.38], [-7.69, 6.77, 11.34], [-7.69, 5.43, 13.27], [-5.76, 9.51, 13.27], [-5.76, 8.15, 15.2], [-7.69, 6.79, 15.2], [-7.69, 5.43, 17.12], [-5.76, 9.51, 17.12], [-5.76, 8.15, 19.04], [-7.69, 6.79, 19.04], [-7.69, 5.46, 20.97], [-5.76, 9.52, 21.01], [-5.74, 8.16, 22.96], [-7.65, 6.82, 22.92], [-7.56, 5.27, 24.65], [-5.78, 9.62, 24.9], [-1.93, 7.77, 7.91], [-3.85, 6.64, 7.31], [-3.84, 5.44, 9.36], [-5.77, 4.08, 9.45], [-1.92, 8.14, 11.38], [-3.84, 6.77, 11.34], [-3.84, 5.43, 13.27], [-5.76, 4.08, 13.27], [-5.76, 2.72, 15.2], [-3.84, 6.79, 15.2], [-3.84, 5.43, 17.12], [-5.76, 4.08, 17.12], [-5.76, 2.72, 19.04], [-3.84, 6.79, 19.04], [-3.85, 5.42, 20.94], [-5.78, 4.1, 20.9], [-1.92, 8.04, 22.69], [-3.86, 6.75, 22.87], [-3.78, 5.31, 24.72], [-5.68, 3.86, 24.59], [-9.61, 7.77, 7.91], [-0.01, 1.2, 7.31], [-0.0, 0.0, 9.36], [1.92, 4.08, 9.45], [-9.61, 8.14, 11.38], [-0.0, 1.34, 11.34], [0.0, 0.0, 13.27], [1.92, 4.08, 13.27], [1.92, 2.72, 15.2], [0.0, 1.36, 15.2], [0.0, 0.0, 17.12], [1.92, 4.08, 17.12], [1.92, 2.72, 19.04], [0.0, 1.36, 19.04], [3.83, 5.43, 20.99], [1.93, 4.02, 20.98], [-9.64, 8.07, 22.9], [-0.08, 1.34, 22.94], [3.69, 5.41, 24.88], [1.8, 4.01, 24.78], [-1.93, 2.34, 7.91], [-0.01, 6.64, 7.31], [-0.0, 5.44, 9.36], [-1.92, 4.08, 9.45], [-1.92, 2.7, 11.38], [-0.0, 6.77, 11.34], [0.0, 5.43, 13.27], [-1.92, 4.08, 13.27], [-1.92, 2.72, 15.2], [0.0, 6.79, 15.2], [0.0, 5.43, 17.12], [-1.92, 4.08, 17.12], [-1.92, 2.72, 19.04], [0.0, 6.79, 19.04], [0.03, 5.4, 20.91], [-1.91, 4.08, 20.97], [-1.9, 2.82, 22.97], [0.05, 6.83, 22.74], [-0.06, 5.38, 24.51], [-1.84, 4.0, 25.02], [-4.98, 5.26, 46.44], [-5.06, 6.46, 44.9], [-6.07, 9.37, 44.41], [-6.9, 7.57, 44.89], [-4.26, 8.4, 44.77], [-5.33, 2.88, 44.34], [-3.53, 5.53, 43.75], [-7.79, 6.92, 43.1], [-6.96, 3.64, 43.14], [-6.07, 5.63, 43.14], [-8.72, 4.99, 43.02], [-6.96, 8.89, 42.36], [-4.1, 7.5, 42.06], [-9.83, 5.1, 41.21], [-4.85, 5.62, 41.38], [-5.8, 3.6, 41.33], [-8.9, 7.07, 41.28], [-6.37, 6.78, 40.49], [-8.29, 4.04, 40.32], [-2.95, 8.3, 39.49], [-7.95, 7.74, 39.49], [-7.01, 9.74, 39.53], [-3.89, 6.31, 39.53], [-5.94, 4.63, 38.62], [-8.81, 5.99, 38.62], [-5.07, 6.38, 37.75], [-5.83, 9.66, 37.75], [-6.78, 7.67, 37.72], [-4.13, 8.38, 37.72], [-1.61, 8.02, 36.84], [-3.53, 5.3, 36.83], [-7.75, 6.95, 35.92], [-6.99, 3.67, 35.92], [-6.05, 5.66, 35.96], [-8.7, 4.95, 35.95], [-6.9, 8.7, 35.05], [-4.01, 7.34, 35.05], [-9.88, 5.03, 34.18], [-4.87, 5.59, 34.18], [-5.82, 3.59, 34.15], [-8.93, 7.02, 34.15], [-6.41, 6.66, 33.27], [-4.49, 9.38, 33.26], [-2.95, 8.3, 32.35], [-7.95, 7.74, 32.35], [-7.01, 9.74, 32.38], [-3.89, 6.31, 32.38], [-5.86, 4.56, 31.23], [-8.82, 5.97, 31.58], [-5.02, 6.49, 30.61], [-5.82, 9.7, 30.63], [-6.74, 7.7, 30.61], [-4.09, 8.45, 30.64], [-1.55, 7.86, 29.54], [-3.25, 5.72, 29.86], [-7.71, 7.06, 28.73], [-6.74, 3.97, 29.12], [-5.88, 5.87, 28.76], [-8.53, 5.04, 28.99], [-6.5, 8.57, 27.94], [-3.62, 7.92, 27.87], [-9.79, 5.08, 27.27], [-4.6, 6.12, 27.04], [-5.78, 2.81, 25.79], [-9.16, 7.07, 27.29], [-7.03, 5.88, 26.37], [0.78, 2.54, 46.44], [0.71, 3.74, 44.9], [-0.31, 6.66, 44.41], [-1.14, 4.86, 44.89], [1.51, 5.68, 44.77], [-11.1, 5.6, 44.34], [-9.29, 8.25, 43.75], [-2.03, 4.2, 43.1], [-1.19, 0.92, 43.14], [-0.31, 2.91, 43.14], [-2.95, 2.27, 43.02], [-1.19, 6.18, 42.36], [1.66, 4.78, 42.06], [-4.06, 2.38, 41.21], [0.92, 2.9, 41.38], [-0.03, 0.89, 41.33], [-3.13, 4.35, 41.28], [-0.61, 4.06, 40.49], [-2.53, 1.33, 40.32], [2.82, 5.59, 39.49], [-2.19, 5.03, 39.49], [-1.25, 7.02, 39.53], [1.87, 3.59, 39.53], [-0.17, 1.91, 38.62], [-3.05, 3.27, 38.62], [0.69, 3.67, 37.75], [-0.06, 6.94, 37.75], [-1.01, 4.95, 37.72], [1.64, 5.66, 37.72], [-7.37, 10.74, 36.84], [-9.3, 8.02, 36.83], [-1.99, 4.23, 35.92], [-1.23, 0.95, 35.92], [-0.29, 2.95, 35.96], [-2.93, 2.23, 35.95], [-1.13, 5.99, 35.05], [1.75, 4.63, 35.05], [-4.11, 2.31, 34.18], [0.9, 2.87, 34.18], [-0.05, 0.87, 34.15], [-3.17, 4.3, 34.15], [-0.65, 3.95, 33.27], [1.27, 6.66, 33.26], [2.82, 5.59, 32.35], [-2.19, 5.03, 32.35], [-1.25, 7.02, 32.38], [1.87, 3.59, 32.38], [-0.09, 1.84, 31.41], [-3.09, 3.32, 31.31], [0.71, 3.62, 30.52], [0.0, 6.83, 30.64], [-0.98, 4.87, 30.58], [1.73, 5.6, 30.55], [-7.26, 10.68, 29.33], [-9.15, 8.09, 29.88], [-2.2, 4.11, 28.88], [-1.25, 0.86, 28.57], [-0.38, 2.87, 28.66], [-2.97, 1.99, 28.78], [-1.42, 5.76, 27.72], [1.61, 4.55, 28.0], [-4.48, 2.24, 27.3], [0.8, 2.88, 26.85], [-0.12, 0.77, 26.65], [-3.96, 4.19, 27.75], [0.51, 6.55, 25.94]], "largest_force_eV_per_A": 0.027}, "notes_on_the_results": {"warnings": ["InOF's bare levels, and so the dipole, are those of its partly filled plane, and may be far from a real surface's. So may the line-up, where the crystals hardly bond.", "In r²SCAN's narrower gaps the two crystals' bands overlap, so charge that passes between them may make the offsets too small.", "The joined cell has rearranged, moving an atom of F in InOF by 2.4 Å, and another search could end elsewhere.", "The crystals have begun to react or mix, and the values include that. These atoms have lost at least half of their shortest bonds to their own crystal, and are bonded to the other: 1 O of InOF (from In to P)."]}, "run_times": ["structure search with the learned potential PET-MAD and D3 (212 atoms): 631 s on 16 vCPUs (AMD EPYC).", "r²SCAN+rVV10 potentials and edges of a bulk crystal in our DFT code, 2 runs (2 to 12 atoms): 3 to 18 s each on 16 vCPUs (AMD EPYC).", "HSE06 band edges of a bulk crystal in our DFT code, 2 runs (2 to 12 atoms): 8 to 10 s each on 16 vCPUs (AMD EPYC, Intel Xeon).", "r²SCAN+rVV10 relaxation of a slab in our DFT code, 3 runs (80 to 212 atoms): 38 to 703 s each on 16 vCPUs (AMD EPYC).", "r²SCAN+rVV10 single point of a slab in our DFT code, 3 runs (80 to 212 atoms): 56 to 359 s each on 16 vCPUs (AMD EPYC)."]}